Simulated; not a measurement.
{"material": "I4/mcm CuAl₂(110) on F-43m NbFeSb(110)", "family": "metals on semiconductors and insulators", "design": {"substrate": "NbFeSb", "film": "CuAl2", "fit": 1}, "method": "One abrupt interface between two stoichiometric slabs in vacuum, at 0 K, with the film strained to the substrate. Indices are on the axes of each space group's standard setting. Each crystal was relaxed beforehand in r²SCAN+rVV10 in VASP. The learned potential PET-MAD ranked its faces and endings, and with D3 chose the arrangement, and but for magnetic metals and some other magnets set the film's thinning and inner displacements and each slab's far face, which DFT holds as they are. r²SCAN+rVV10 in our DFT code (PAW, 480 eV, dipole correction) relaxed up to 6 Å on each side of the interface, and the same atoms of each slab alone, for up to three pairs of endings. The values are those of the pair with the highest work of separation less the cost of its two cuts, which is the potential's less what the bare slabs gain in DFT. Band edges are those of the unstrained bulk crystals in HSE06, plus any spin–orbit shift from r²SCAN in VASP, lined up by the atoms' potentials in each slab's middle, and followed to the interface along any field there.", "check_against_measurements": {"summary": "The barriers were compared with published measurements on 249 pairs, whatever face was measured and with a pair's two barriers related by its measured gap, and were 0.45 eV off for electrons and 0.53 for holes (root mean square), with the largest misses on wide gaps. Their differences between two substrates under one metal beat predicting none, though for electrons only narrowly without the gaps of over 5 eV, but those between two metals on one substrate didn't: they were 0.44 eV off against 0.38, though 70% of those measured at 0.2 eV or more had the right sign. The works were compared with those of 62 pairs, mostly from liquid drops on ceramics or glass and then raised by 28% (the median by which the solid metals' calculated surface energies exceed their liquids' measured surface tensions), and were 0.76 J/m² too high on average, most of all on nitrides, SiC and diamond, and their differences were worse than predicting none (1.04 against 0.54 J/m²). The dipole is unchecked. Where two metals' barriers were calculated to differ by 0.65 eV or more, the measured difference was typically a third of that, so a ranking of metals is the calculation's, and may not hold in real contacts. The 25 electron barriers that were calculated at 0.6 eV or less, with 1.5 eV or more for holes, were 0.5 eV too low on average. About a fifth of the library was added after this comparison: most of its magnets, ordered alloys and semimetals, every crystal of over 24 atoms, and those with Pr, Nd or a noble gas. Eleven electron barriers with those metals, seven of them Cr's, were then 0.77 eV off, or 0.43 without Cr on BN, which was 2.2 eV too low. Three more were stopped unfinished.", "properties": {"electron barrier": {"bar": "missed, with an error in a change of substrate of 0.63 eV, against a bar of 0.40 and 1.31 for predicting no change", "least_change_taken_as_resolved": "0.65 eV"}, "hole barrier": {"bar": "missed, with an error in a change of substrate of 0.80 eV, against a bar of 0.40 and 1.71 for predicting no change", "least_change_taken_as_resolved": "0.8 eV"}}, "failed": {"a barrier's change between two metals on one substrate": "an error of 0.44 eV, against a bar of 0.40 and 0.38 for predicting no change", "work of separation": "an error in a change of 1.04 J/m², against a bar of 0.45 and 0.54 for predicting no change"}}, "known_limit": "Against measurements of liquid metals on crystals with a gap, this method's works of separation did worse than predicting no change. They are those of ideal, clean faces, and can be many times the measured ones, above all on diamond, SiC and nitrides. Our DFT code often warns that a k-mesh, which is shifted off Γ, lacks the crystal's symmetry. For 107 bulk crystals with that warning, the HSE06 gaps were within 0.1 eV of VASP's. Its effect on the slabs is untested.", "warnings": ["Nothing tests how far the two crystals would react in time, or whether this interface could be grown. Other faces, endings or oxygen contents can give very different values."], "caution": "Some of these results are doubtful; see the notes after them.", "substrate": {"formula": "NbFeSb", "space_group": "F-43m", "lattice_lengths_A": [5.91, 5.91, 5.91], "face": "(110)", "cells_in_the_ending": 1, "outer_planes_before_relaxing": "NbFeSb, NbFeSb at 2.1 Å", "on_the_relaxed_bare_face": "each element's outermost atom lies at a depth of 0.0 Å for Sb, 0.3 Å for Nb and 0.3 Å for Fe", "hse06_gap_eV": 1.26, "r2scan_rvv10_gap_without_spin_orbit_coupling_eV": 0.75, "spin_orbit_coupling_included": true, "bare_ionisation_energy_eV": 4.71, "bare_electron_affinity_eV": 3.45}, "film": {"formula": "CuAl2", "space_group": "I4/mcm", "lattice_lengths_A": [5.99, 5.99, 4.791], "face": "(110)", "cells_in_the_ending": 1, "outer_planes_before_relaxing": "Al₂, Al at 1.3 Å, Cu₂ at 2.1 Å, Al at 2.9 Å", "on_the_relaxed_bare_face": "each element's outermost atom lies at a depth of 0.0 Å for Al and 2.2 Å for Cu", "note": "The lattice lengths are the unstrained crystal's, and the bare levels the strained film's.", "bare_work_function_eV": 4.49}, "fit": "5 cells of CuAl₂(110) on 4 of NbFeSb(110), with [1-10] along [1-10], in 98.8 Å² and 222 atoms; the film is strained by −1.3% and −1.3% in the plane and +1.1% along its normal", "values": {"electron_barrier_eV": 0.53, "hole_barrier_eV": 0.73, "work_of_separation_J_per_m2": 2.63, "shortest_distance_across_A": 2.34, "interface_dipole_eV": 0.51}, "standard_errors": {}, "definitions": {"electron_barrier_eV": "The substrate's conduction edge less the Fermi level.", "hole_barrier_eV": "The Fermi level less the substrate's valence edge.", "work_of_separation_J_per_m2": "The energy to part the interface into two relaxed slabs, with the film still strained.", "shortest_distance_across_A": "The shortest distance between an atom of the substrate and one of the film.", "interface_dipole_eV": "How far joining raises the film's levels against the substrate's, from where a common vacuum level puts them."}, "search": ["the learned potential PET-MAD, with D3's dispersion, relaxed 32 placings of 2 pairs of endings, and has a work of separation of 2.82 J/m² for this one", "NbFeSb ends, before relaxing and in one cell of its face, in NbFeSb, NbFeSb at 2.1 Å", "CuAl₂ ends, before relaxing and in one cell of its face, in Al₂, Al at 1.3 Å, Cu₂ at 2.1 Å, Al at 2.9 Å"], "other_endings": ["in the same DFT with CuAl₂ ending in Al, Cu₂ at 0.8 Å, Al at 1.5 Å, Al₂ at 2.9 Å, which ranks 0.15 J/m² behind: electron barrier 0.55 eV, hole barrier 0.70 eV, dipole +0.41 eV and work of separation 2.46 J/m², with a bare work function of 4.41 eV for CuAl₂ and Al–Fe nearest across (its joined cell's furthest atom, of Al, moved 1.45 Å; less sure, for a field in a slab, states deep in a bare slab's gap and a rearranged joined cell)"], "bonding": "shortest distance across 2.34 Å (Al–Fe, the film's atom first); contacts within 1.17 times their covalent radii and 0.7 Å of both atoms' shortest: Al–Fe 9.1 per nm² at 2.34–2.86 Å, Al–Nb 13.2 per nm² at 2.66–3.33 Å, Al–Sb 6.1 per nm² at 2.74–2.95 Å", "structure": {"cell_A": [[-8.358, 0.0, 0.0], [-4.179, -11.82, 0.0], [0.0, 0.0, 48.0]], "symbols": "Nb Fe Sb Nb Fe Sb Nb Fe Sb Nb Fe Sb Nb Fe Sb Nb Fe Sb Nb Fe Sb Nb Fe Sb Nb Fe Sb Nb Fe Sb Nb Fe Sb Nb Fe Sb Nb Fe Sb Nb Fe Sb Nb Fe Sb Nb Fe Sb Nb Fe Sb Nb Fe Sb Nb Fe Sb Nb Fe Sb Nb Fe Sb Nb Fe Sb Nb Fe Sb Nb Fe Sb Nb Fe Sb Nb Fe Sb Nb Fe Sb Nb Fe Sb Nb Fe Sb Nb Fe Sb Nb Fe Sb Nb Fe Sb Nb Fe Sb Nb Fe Sb Nb Fe Sb Nb Fe Sb Nb Fe Sb Nb Fe Sb Nb Fe Sb Nb Fe Sb Nb Fe Sb Nb Fe Sb Nb Fe Sb Nb Fe Sb Al Cu Cu Al Al Al Al Cu Cu Al Al Al Al Cu Cu Al Al Al Al Cu Cu Al Al Al Al Cu Cu Al Al Al Al Cu Cu Al Al Al Al Cu Cu Al Al Al Al Cu Cu Al Al Al Al Cu Cu Al Al Al Al Cu Cu Al Al Al Al Cu Cu Al Al Al Al Cu Cu Al Al Al Al Cu Cu Al Al Al Al Cu Cu Al Al Al Al Cu Cu Al Al Al", "substrate_atoms": 132, "positions_from_the_learned_potential_A": [[-8.36, -5.86, 7.18], [-6.27, -4.43, 7.24], [-8.36, -2.87, 6.88], [-6.27, -2.95, 9.08], [-8.36, -1.42, 9.14], [-6.27, -5.91, 9.21], [-8.36, -5.9, 11.27], [-6.27, -4.42, 11.28], [-8.36, -2.94, 11.22], [-6.27, -2.96, 13.34], [-8.36, -1.48, 13.34], [-6.27, -0.0, 13.34], [-8.36, -5.91, 15.43], [-6.27, -4.43, 15.43], [-8.36, -2.96, 15.43], [-6.27, -2.96, 17.52], [-8.36, -1.48, 17.52], [-6.27, -5.91, 17.52], [-8.36, -5.91, 19.61], [-6.27, -4.43, 19.61], [-8.36, -2.96, 19.61], [-6.27, -2.96, 21.7], [-8.36, -1.48, 21.7], [-6.27, -5.91, 21.7], [-8.35, -5.91, 23.79], [-6.26, -4.43, 23.78], [-8.36, -2.95, 23.78], [-6.29, -2.96, 25.87], [-8.37, -1.48, 25.91], [-6.18, -5.92, 25.87], [-8.35, -5.81, 27.75], [-6.23, -4.47, 27.94], [-8.35, -2.92, 28.04], [-4.18, -5.86, 7.18], [-2.09, -4.43, 7.24], [-4.18, -2.87, 6.88], [-2.09, -2.95, 9.08], [-4.18, -1.42, 9.14], [-2.09, -5.91, 9.21], [-4.18, -5.9, 11.27], [-2.09, -4.42, 11.28], [-4.18, -2.94, 11.22], [-2.09, -2.96, 13.34], [-4.18, -1.48, 13.34], [-2.09, -0.0, 13.34], [-4.18, -5.91, 15.43], [-2.09, -4.43, 15.43], [-4.18, -2.96, 15.43], [-2.09, -2.96, 17.52], [-4.18, -1.48, 17.52], [-10.45, -5.91, 17.52], [-4.18, -5.91, 19.61], [-2.09, -4.43, 19.61], [-4.18, -2.96, 19.61], [-2.09, -2.96, 21.7], [-4.18, -1.48, 21.7], [-2.09, -5.91, 21.7], [-4.17, -5.91, 23.76], [-2.09, -4.42, 23.77], [-4.18, -2.95, 23.79], [-2.06, -2.95, 25.87], [-4.19, -1.46, 25.84], [-2.15, -5.92, 25.85], [-4.15, -5.86, 28.21], [-2.1, -4.48, 27.95], [-4.16, -2.86, 27.89], [-8.36, -11.77, 7.18], [-6.27, -10.34, 7.24], [-8.36, -8.78, 6.88], [-6.27, -8.86, 9.08], [-8.36, -7.33, 9.14], [-6.27, -11.82, 9.21], [-8.36, -11.81, 11.27], [-6.27, -10.33, 11.28], [-8.36, -8.85, 11.22], [-6.27, -8.87, 13.34], [-8.36, -7.39, 13.34], [-6.27, -5.91, 13.34], [-4.18, 0.0, 15.43], [-6.27, -10.34, 15.43], [-8.36, -8.87, 15.43], [-6.27, -8.87, 17.52], [-8.36, -7.39, 17.52], [-2.09, 0.0, 17.52], [-4.18, 0.0, 19.61], [-6.27, -10.34, 19.61], [-8.36, -8.87, 19.61], [-6.27, -8.87, 21.7], [-8.36, -7.39, 21.7], [-2.09, 0.0, 21.7], [-4.19, -0.01, 23.8], [-6.27, -10.35, 23.77], [-8.36, -8.88, 23.75], [-6.31, -8.84, 25.83], [-8.37, -7.38, 25.8], [-6.28, -11.81, 25.88], [-8.35, -11.75, 28.06], [-6.3, -10.2, 27.89], [-8.38, -8.72, 28.03], [-4.18, -11.77, 7.18], [-10.45, -10.34, 7.24], [-4.18, -8.78, 6.88], [-10.45, -8.86, 9.08], [-4.18, -7.33, 9.14], [-10.45, -11.82, 9.21], [-4.18, -11.81, 11.27], [-10.45, -10.33, 11.28], [-4.18, -8.85, 11.22], [-10.45, -8.87, 13.34], [-4.18, -7.39, 13.34], [-10.45, -5.91, 13.34], [-8.36, 0.0, 15.43], [-10.45, -10.34, 15.43], [-4.18, -8.87, 15.43], [-10.45, -8.87, 17.52], [-4.18, -7.39, 17.52], [-6.27, 0.0, 17.52], [0.0, 0.0, 19.61], [-10.45, -10.34, 19.61], [-4.18, -8.87, 19.61], [-10.45, -8.87, 21.7], [-4.18, -7.39, 21.7], [-6.27, 0.0, 21.7], [-8.35, -0.0, 23.8], [-10.45, -10.36, 23.81], [-4.17, -8.87, 23.78], [-10.39, -8.87, 25.86], [-4.15, -7.4, 25.83], [-10.48, -11.82, 25.96], [-4.29, -11.79, 28.11], [-10.43, -10.39, 28.12], [-4.15, -8.88, 27.81], [-4.07, -3.65, 41.12], [-6.16, -4.83, 40.64], [-6.16, -2.47, 40.64], [-4.07, -6.01, 39.9], [-5.42, -3.65, 38.52], [-2.72, -3.65, 38.52], [-4.07, -6.01, 37.18], [-6.16, -2.46, 36.41], [-6.16, -4.82, 36.41], [-4.07, -3.64, 35.61], [-5.44, -6.02, 34.27], [-2.77, -6.01, 34.3], [-4.12, -3.66, 32.89], [-6.2, -4.84, 32.2], [-6.17, -2.39, 32.01], [-4.11, -6.02, 31.14], [-5.52, -3.7, 30.11], [-2.73, -3.7, 30.13], [-8.25, -1.29, 41.12], [-1.98, -2.47, 40.64], [-1.98, -0.1, 40.64], [-8.25, -3.65, 39.9], [-1.25, -1.28, 38.52], [-6.9, -1.28, 38.52], [-8.25, -3.64, 37.18], [-1.98, -0.1, 36.41], [-1.98, -2.46, 36.41], [-8.25, -1.28, 35.61], [-9.6, -3.65, 34.29], [-6.9, -3.62, 34.27], [-8.17, -1.22, 33.0], [-2.04, -2.46, 32.14], [-1.9, -0.13, 32.25], [-8.27, -3.69, 31.67], [-0.72, -1.44, 30.33], [-6.44, -0.87, 29.74], [-8.25, -10.74, 41.12], [-6.16, -0.1, 40.64], [-10.34, -9.56, 40.64], [-4.07, -1.29, 39.9], [-9.6, -10.74, 38.52], [-6.9, -10.74, 38.52], [-4.07, -1.28, 37.18], [-10.34, -9.55, 36.41], [-6.16, -0.1, 36.41], [-8.25, -10.74, 35.61], [-5.4, -1.29, 34.27], [-2.73, -1.29, 34.3], [-8.18, -10.81, 32.96], [-6.08, -0.07, 32.19], [-10.39, -9.54, 32.25], [-4.0, -1.26, 30.95], [-9.27, -10.52, 30.3], [-6.52, -11.09, 30.03], [-4.07, -8.38, 41.12], [-6.16, -9.56, 40.64], [-6.16, -7.2, 40.64], [-4.07, -10.74, 39.9], [-5.42, -8.38, 38.52], [-11.08, -8.38, 38.52], [-4.07, -10.73, 37.18], [-6.16, -7.19, 36.41], [-6.16, -9.55, 36.41], [-4.07, -8.37, 35.61], [-5.38, -10.72, 34.3], [-11.07, -10.74, 34.31], [-4.11, -8.32, 32.89], [-6.12, -9.61, 32.09], [-6.17, -7.22, 32.04], [-3.96, -10.77, 31.18], [-5.88, -8.49, 29.84], [-11.02, -8.44, 30.03], [-8.25, -6.01, 41.12], [-10.34, -7.2, 40.64], [-1.98, -4.83, 40.64], [-8.25, -8.38, 39.9], [-9.6, -6.01, 38.52], [-6.9, -6.01, 38.52], [-8.25, -8.37, 37.18], [-1.98, -4.82, 36.41], [-10.34, -7.19, 36.41], [-8.25, -6.01, 35.61], [-9.58, -8.35, 34.29], [-6.89, -8.4, 34.24], [-8.27, -6.07, 32.96], [-10.38, -7.19, 32.11], [-2.01, -4.85, 32.22], [-8.27, -8.36, 31.54], [-9.81, -5.98, 29.97], [-6.86, -5.95, 29.97]], "relaxed_positions_A": [[-8.36, -5.86, 7.18], [-6.27, -4.43, 7.24], [-8.36, -2.87, 6.88], [-6.27, -2.95, 9.08], [-8.36, -1.42, 9.14], [-6.27, -5.91, 9.21], [-8.36, -5.9, 11.27], [-6.27, -4.42, 11.28], [-8.36, -2.94, 11.22], [-6.27, -2.96, 13.34], [-8.36, -1.48, 13.34], [-6.27, 0.0, 13.34], [-8.36, -5.91, 15.43], [-6.27, -4.43, 15.43], [-8.36, -2.96, 15.43], [-6.27, -2.96, 17.52], [-8.36, -1.48, 17.52], [-6.27, -5.91, 17.52], [-8.36, -5.91, 19.61], [-6.27, -4.43, 19.61], [-8.36, -2.96, 19.61], [-6.27, -2.96, 21.7], [-8.36, -1.48, 21.7], [-6.27, -5.91, 21.7], [-8.35, -5.91, 23.8], [-6.27, -4.43, 23.8], [-8.36, -2.95, 23.77], [-6.28, -2.94, 25.85], [-8.39, -1.48, 25.88], [-6.19, -5.91, 25.88], [-8.35, -5.78, 27.81], [-6.22, -4.45, 27.98], [-8.35, -2.9, 27.98], [-4.18, -5.86, 7.18], [-2.09, -4.43, 7.24], [-4.18, -2.87, 6.88], [-2.09, -2.95, 9.08], [-4.18, -1.42, 9.14], [-2.09, -5.91, 9.21], [-4.18, -5.9, 11.27], [-2.09, -4.42, 11.28], [-4.18, -2.94, 11.22], [-2.09, -2.96, 13.34], [-4.18, -1.48, 13.34], [-2.09, 0.0, 13.34], [-4.18, -5.91, 15.43], [-2.09, -4.43, 15.43], [-4.18, -2.96, 15.43], [-2.09, -2.96, 17.52], [-4.18, -1.48, 17.52], [-10.45, -5.91, 17.52], [-4.18, -5.91, 19.61], [-2.09, -4.43, 19.61], [-4.18, -2.96, 19.61], [-2.09, -2.96, 21.7], [-4.18, -1.48, 21.7], [-2.09, -5.91, 21.7], [-4.18, -5.91, 23.77], [-2.09, -4.42, 23.79], [-4.18, -2.95, 23.78], [-2.07, -2.95, 25.85], [-4.2, -1.45, 25.83], [-2.15, -5.92, 25.88], [-4.16, -5.81, 28.26], [-2.11, -4.48, 27.98], [-4.15, -2.85, 27.87], [-8.36, -11.77, 7.18], [-6.27, -10.34, 7.24], [-8.36, -8.78, 6.88], [-6.27, -8.86, 9.08], [-8.36, -7.33, 9.14], [-6.27, -11.82, 9.21], [-8.36, -11.81, 11.27], [-6.27, -10.33, 11.28], [-8.36, -8.85, 11.22], [-6.27, -8.87, 13.34], [-8.36, -7.39, 13.34], [-6.27, -5.91, 13.34], [-4.18, 0.0, 15.43], [-6.27, -10.34, 15.43], [-8.36, -8.87, 15.43], [-6.27, -8.87, 17.52], [-8.36, -7.39, 17.52], [-2.09, 0.0, 17.52], [-4.18, 0.0, 19.61], [-6.27, -10.34, 19.61], [-8.36, -8.87, 19.61], [-6.27, -8.87, 21.7], [-8.36, -7.39, 21.7], [-2.09, 0.0, 21.7], [-4.2, 0.0, 23.79], [-6.27, -10.35, 23.78], [-8.36, -8.87, 23.75], [-6.29, -8.84, 25.83], [-8.37, -7.38, 25.81], [-6.28, -11.8, 25.87], [-8.35, -11.75, 28.04], [-6.3, -10.23, 27.9], [-8.4, -8.74, 27.98], [-4.18, -11.77, 7.18], [-10.45, -10.34, 7.24], [-4.18, -8.78, 6.88], [-10.45, -8.86, 9.08], [-4.18, -7.33, 9.14], [-10.45, -11.82, 9.21], [-4.18, -11.81, 11.27], [-10.45, -10.33, 11.28], [-4.18, -8.85, 11.22], [-10.45, -8.87, 13.34], [-4.18, -7.39, 13.34], [-10.45, -5.91, 13.34], [-8.36, 0.0, 15.43], [-10.45, -10.34, 15.43], [-4.18, -8.87, 15.43], [-10.45, -8.87, 17.52], [-4.18, -7.39, 17.52], [-6.27, 0.0, 17.52], [0.0, 0.0, 19.61], [-10.45, -10.34, 19.61], [-4.18, -8.87, 19.61], [-10.45, -8.87, 21.7], [-4.18, -7.39, 21.7], [-6.27, 0.0, 21.7], [-8.36, -0.0, 23.79], [-10.45, -10.34, 23.82], [-4.18, -8.88, 23.77], [-10.42, -8.86, 25.85], [-4.16, -7.42, 25.83], [-10.49, -11.81, 25.95], [-4.33, -11.78, 28.14], [-10.45, -10.42, 28.17], [-4.15, -8.82, 27.87], [-4.05, -3.68, 41.2], [-6.14, -4.87, 40.72], [-6.14, -2.5, 40.72], [-4.05, -6.05, 39.98], [-5.41, -3.68, 38.6], [-2.7, -3.68, 38.6], [-4.05, -6.04, 37.27], [-6.14, -2.49, 36.49], [-6.15, -4.86, 36.49], [-4.05, -3.68, 35.69], [-5.43, -6.06, 34.33], [-2.74, -6.05, 34.35], [-4.1, -3.68, 32.93], [-6.19, -4.87, 32.26], [-6.15, -2.44, 32.13], [-4.1, -6.02, 31.17], [-5.5, -3.66, 30.17], [-2.77, -3.71, 30.2], [-8.23, -1.32, 41.2], [-1.96, -2.5, 40.72], [-1.96, -0.14, 40.72], [-8.23, -3.68, 39.98], [-1.23, -1.32, 38.6], [-6.88, -1.32, 38.6], [-8.23, -3.67, 37.27], [-1.97, -0.13, 36.49], [-1.97, -2.49, 36.49], [-8.23, -1.31, 35.69], [-9.57, -3.68, 34.36], [-6.89, -3.66, 34.35], [-8.17, -1.25, 33.05], [-1.99, -2.49, 32.21], [-1.89, -0.15, 32.3], [-8.26, -3.74, 31.66], [-0.78, -1.46, 30.33], [-6.46, -0.94, 29.79], [-8.23, -10.78, 41.2], [-6.14, -0.14, 40.72], [-10.32, -9.59, 40.72], [-4.05, -1.32, 39.98], [-9.59, -10.77, 38.6], [-6.88, -10.77, 38.6], [-4.05, -1.31, 37.27], [-10.32, -9.58, 36.49], [-6.15, -0.13, 36.49], [-8.23, -10.77, 35.69], [-5.37, -1.32, 34.35], [-2.72, -1.32, 34.37], [-8.16, -10.83, 33.04], [-6.06, -0.12, 32.26], [-10.39, -9.59, 32.26], [-4.01, -1.3, 31.08], [-9.23, -10.63, 30.35], [-6.51, -11.13, 30.05], [-4.05, -8.41, 41.2], [-6.14, -9.59, 40.72], [-6.14, -7.23, 40.72], [-4.05, -10.78, 39.98], [-5.41, -8.41, 38.6], [-11.06, -8.41, 38.6], [-4.05, -10.77, 37.27], [-6.14, -7.22, 36.49], [-6.15, -9.59, 36.49], [-4.05, -8.4, 35.69], [-5.37, -10.75, 34.36], [-11.06, -10.77, 34.37], [-4.09, -8.35, 32.93], [-6.05, -9.63, 32.07], [-6.15, -7.24, 32.05], [-3.91, -10.86, 31.15], [-6.09, -8.47, 29.79], [-10.75, -8.47, 29.95], [-8.23, -6.05, 41.2], [-10.32, -7.23, 40.72], [-1.96, -4.86, 40.72], [-8.23, -8.41, 39.98], [-9.59, -6.04, 38.6], [-6.88, -6.04, 38.6], [-8.23, -8.4, 37.27], [-1.97, -4.86, 36.49], [-10.33, -7.22, 36.49], [-8.23, -6.04, 35.69], [-9.56, -8.41, 34.34], [-6.87, -8.43, 34.28], [-8.26, -6.1, 33.03], [-10.38, -7.23, 32.11], [-2.0, -4.88, 32.29], [-8.26, -8.42, 31.61], [-9.78, -5.93, 30.04], [-6.85, -5.89, 30.03]], "largest_force_eV_per_A": 0.037}, "notes_on_the_results": {"warnings": ["The slab of NbFeSb carries a field, by which its levels are put 0.21 eV lower at the interface than in its middle. The values are less sure for that.", "Alone, the slab of NbFeSb has states deep in its gap, as a face that isn't fully reconstructed does. Its bare levels, the dipole and the work may therefore be far from a real surface's, and so may the line-up where the crystals hardly bond."]}, "run_times": ["structure search with the learned potential PET-MAD and D3 (222 atoms): 359 s on 16 vCPUs (AMD EPYC).", "r²SCAN+rVV10 potentials and edges of a bulk crystal in our DFT code (3 atoms): 3 s on 16 vCPUs (AMD EPYC).", "HSE06 band edges of a bulk crystal in our DFT code (3 atoms): 11 s on 16 vCPUs (AMD EPYC).", "r²SCAN+rVV10 relaxation of a slab in our DFT code, 5 runs (90 to 222 atoms): 100 to 1,001 s each on 16 vCPUs (Intel Xeon).", "r²SCAN+rVV10 single point of a slab in our DFT code, 2 runs (222 atoms): 561 to 603 s each on 60 vCPUs (AMD EPYC, Intel Xeon).", "r²SCAN+rVV10 single point of a slab in our DFT code, 3 runs (90 to 132 atoms): 100 to 752 s each on 16 vCPUs (Intel Xeon)."]}